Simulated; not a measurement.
{"formula": "K2Ag2SiS4", "space_group": "Fddd", "property": "orbital make-up of the electronic states", "method": {"name": "r²SCAN, with Löwdin's projections of the states", "program": "our DFT code", "known_error": "In our tests on 61 crystals, our DFT code and VASP agreed within 0.05 eV on a centre and 1 point on a share nine times in ten, but another choice of orbitals often changes a share by 10 to 60% of itself, and typically moves a centre by 0.1 eV, or by 0.3 for an early metal's d and 0.7 for a metal's p."}, "notes": ["Our DFT code projects the states on free atoms' orbitals, made orthogonal by Löwdin's method, and our own script averages over energy, so counts and shares are approximate.", "A shell's centre is the mean energy of the middle 80% of its filled states, over all its element's atoms, and its marks are the means around their 10% and 90% points. Its count includes its share of the bonds, so a formally empty shell has one too.", "Energies are from the valence-band top, and states are counted down to −12 eV, or −17 for K 3p, Si 3p and S 3p. A shell may have gaps between its marks, so its centre is a mean and needn't be a level. Weight in a distant band can pull a mark far out, and the centre too.", "The shares of the highest filled and the lowest empty state are means over any states that are degenerate with them. Those within 0.3 eV can differ, since a flatter band nearby can outweigh that state.", "The remaining notes are on the crystal's structure and ground state.", "r²SCAN puts Cu's and Ag's filled d levels too high, so such a compound's gap is typically 0.6 to 1.1 eV too narrow, and can close."], "caution": "Some of these results are doubtful; see the notes after them.", "values": {"filled_shells": {"K 3p": {"electrons_per_atom": 6.0, "centre_eV": -13.39, "lower_mark_eV": -13.5, "upper_mark_eV": -13.1}, "Ag 4d": {"electrons_per_atom": 9.8, "centre_eV": -3.22, "lower_mark_eV": -4.4, "upper_mark_eV": -1.7}, "Si 3p": {"electrons_per_atom": 2.2, "centre_eV": null, "lower_mark_eV": null, "upper_mark_eV": -2.5}, "S 3p": {"electrons_per_atom": 4.9, "centre_eV": -2.4, "lower_mark_eV": -5.1, "upper_mark_eV": -0.7}}, "shares_within_0.3_eV_of_the_valence_band_top_percent": {"S 3p": 63, "Ag 4d": 26, "Si 3p": 1, "the rest": 11}, "shares_within_0.3_eV_of_the_conduction_band_bottom_percent": {"S 3p": 13, "Ag 4d": 6, "the rest": 81}, "shares_of_the_highest_filled_state_percent": {"S 3p": 60, "Ag 4d": 29, "the rest": 11}, "shares_of_the_lowest_empty_state_percent": {"S 3p": 10, "Ag 4d": 6, "the rest": 84}}, "structure": {"origin_choice": 2, "cell": {"a": 6.337, "b": 13.265, "c": 21.001}, "sites": [["K", "16g", 0.125, 0.125, 0.3116], ["Ag", "16g", 0.125, 0.125, 0.5528], ["Si", "8a", 0.125, 0.125, 0.125], ["S", "32h", 0.0604, 0.276, 0.4333]], "relaxed_in": "r²SCAN", "starting_structure": "a guess, made by putting other elements into another crystal's structure, and relaxing or resizing it with learned potentials"}, "ground_state": {"method": "r²SCAN", "program": "our DFT code", "energy_above_hull_meV_per_atom": 0, "magnetic_order": "none"}, "notes_on_the_results": {"notes": ["Part of Si 3p lies far down, among the s bands, which pull its lower mark down to −12.6 eV, and can pull its centre too, which comes out at −6.81 eV, so neither is given as a value.", "The highest energy at which K 3p holds most of the states is −13.12 eV, and the next band begins 0.50 eV above that.", "The rest of the states lies in shells that aren't named, such as most elements' outer s, or in no orbital, as between the atoms. At the conduction-band bottom it is so large that the named shells are a poor description. Most metals' empty p shells aren't projected on, so their neighbours' counts and shares take in part of that weight."]}, "run_times": {"this_property": ["Our DFT code, r²SCAN single point with density of states (18 atoms, 5×5×5 k-mesh, 10×10×10 k-mesh for the density of states): 94 s on 16 vCPUs (Intel Xeon)."]}}